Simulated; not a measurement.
{"series": "Adsorption of the chlorosilanes on fluorinated MgO(111), with 13.1 bridging F per nm²", "what_changes": "the number of Cl", "about": "These values are gathered from the members' own records, and the series may have further members that aren't given here. A pair of members is compared in the methods that have both. The methods disagree on it if two put it in opposite orders, each by more than any stated margin, and it's otherwise too close to tell if one is within that margin. Signs are counted likewise. A percentage is null where the mean size is within the margin. Agreement between methods doesn't show that they're right.", "quantities": [{"quantity": "adsorption energy, in eV", "methods_and_checks": ["Plane-wave PAW DFT, with one adsorbate in a periodic slab's cell. A learned potential proposed the poses, r²SCAN+rVV10 relaxed the best, and the other functionals took its lowest structure, which they relaxed again on metals and left as it was elsewhere, so another form may be lower in them. Each value is for the lowest structure found in which the adsorbate stays whole, counted from the clean slab and the free adsorbate, and is negative for binding. A member that reacted in every start, or in effect in its lowest structure, is missing. Reactions weren't searched for and no barrier was calculated, so a member with no remark on a lower product may be only metastable too. Members can also differ in their cell, as each one's coverage shows, and unlike surfaces in their slab's thickness and in how fully they're ended."], "members": [{"member": "SiH4", "note": "1.1 per nm²; no bond to the surface; its class is unchecked against measurements", "r²SCAN+rVV10": -0.16, "rev-vdW-DF2": -0.15, "RPBE-D3": -0.22, "HSE06-D3": -0.27, "ωB97M-V": -0.18}, {"member": "SiH2Cl2", "note": "1.1 per nm²; no bond to the surface; its class is unchecked against measurements", "r²SCAN+rVV10": -0.28, "rev-vdW-DF2": -0.24, "RPBE-D3": -0.34, "HSE06-D3": -0.46, "ωB97M-V": -0.3}, {"member": "SiCl4", "note": "1.1 per nm²; no bond to the surface; its class is unchecked against measurements", "r²SCAN+rVV10": -0.34, "rev-vdW-DF2": -0.28, "RPBE-D3": -0.39, "HSE06-D3": -0.55, "ωB97M-V": -0.36}], "agreement": {"margin": 0.05, "all methods": {"on_each_member's_sign": {"agree": 3, "disagree": 0}, "on_each_pair's_order": {"agree": 2, "disagree": 0, "too_close_to_tell": 1}}, "rev-vdW-DF2 against r²SCAN+rVV10": {"on_each_member's_sign": {"agree": 3, "disagree": 0}, "on_each_pair's_order": {"agree": 2, "disagree": 0, "too_close_to_tell": 1}, "mean_difference": 0.0367, "mean_absolute_difference_as_percent_of_the_mean_size": 14.1, "mean_absolute_difference_in_changes_between_members_as_percent_of_their_mean_size": 27.8}, "RPBE-D3 against r²SCAN+rVV10": {"on_each_member's_sign": {"agree": 3, "disagree": 0}, "on_each_pair's_order": {"agree": 2, "disagree": 0, "too_close_to_tell": 1}, "mean_difference": -0.0567, "mean_absolute_difference_as_percent_of_the_mean_size": 21.8, "mean_absolute_difference_in_changes_between_members_as_percent_of_their_mean_size": 5.6}, "HSE06-D3 against r²SCAN+rVV10": {"on_each_member's_sign": {"agree": 3, "disagree": 0}, "on_each_pair's_order": {"agree": 3, "disagree": 0}, "mean_difference": -0.167, "mean_absolute_difference_as_percent_of_the_mean_size": 64.1, "mean_absolute_difference_in_changes_between_members_as_percent_of_their_mean_size": 55.6}, "ωB97M-V against r²SCAN+rVV10": {"on_each_member's_sign": {"agree": 3, "disagree": 0}, "on_each_pair's_order": {"agree": 3, "disagree": 0}, "mean_difference": -0.02, "mean_absolute_difference_as_percent_of_the_mean_size": 7.7, "mean_absolute_difference_in_changes_between_members_as_percent_of_their_mean_size": 0.0}}}]}